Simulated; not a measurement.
{"series": "Ordered monolayers: R = octyl; bare β-Mo₂N(001), with an N-rich top layer; 3.69 molecules per nm²", "what_changes": "the head", "about": "These values are gathered from the members' own records, and the series may have further members that aren't given here. A pair of members is compared in the methods that have both. The methods disagree on it if two put it in opposite orders, each by more than any stated margin, and it's otherwise too close to tell if one is within that margin. Signs are counted likewise. A percentage is null where the mean size is within the margin. Agreement between methods doesn't show that they're right.", "quantities": [{"quantity": "the energy of the equation, per molecule, in eV", "methods_and_checks": ["Plane-wave PAW DFT in VASP 6.6.1, at 0 K with no vibrations. rev-vdW-DF2 relaxed the structures, and r²SCAN+rVV10, optB88-vdW and BEEF-vdW are single points on those. These calculations missed our marks against measured monolayers, as their changes of work function are off by 69 to 87%, mostly too negative, and their energies are unchecked. A second, harder search of 55 random layers found a packing over 0.1 eV lower for 3 of them, by up to 0.3 eV (16%). It moved their changes of work function, which depend strongly on the packing, by about 0.14 eV (12%) on average, and by up to 1.6 eV."], "members": [{"member": "R–COOH → RCOO* + ½ H₂", "rev-vdW-DF2": -2.66, "r²SCAN+rVV10": -2.9, "optB88-vdW": -3.01, "BEEF-vdW": -2.36}, {"member": "R–NH₂ → RNH₂*", "rev-vdW-DF2": -1.71, "r²SCAN+rVV10": -1.85, "optB88-vdW": -1.96, "BEEF-vdW": -1.16}, {"member": "R–PO(OH)₂ → RPO₃H* + ½ H₂", "rev-vdW-DF2": -3.38, "r²SCAN+rVV10": -3.68, "optB88-vdW": -3.75, "BEEF-vdW": -2.83}, {"member": "R–SH → RS* + ½ H₂", "rev-vdW-DF2": -2.19, "r²SCAN+rVV10": -2.33, "optB88-vdW": -2.45, "BEEF-vdW": -1.7}], "agreement": {"margin": 0.1, "all methods": {"on_each_member's_sign": {"agree": 4, "disagree": 0}, "on_each_pair's_order": {"agree": 6, "disagree": 0}}, "r²SCAN+rVV10 against rev-vdW-DF2": {"on_each_member's_sign": {"agree": 4, "disagree": 0}, "on_each_pair's_order": {"agree": 6, "disagree": 0}, "mean_difference": -0.205, "mean_absolute_difference_as_percent_of_the_mean_size": 8.2, "mean_absolute_difference_in_changes_between_members_as_percent_of_their_mean_size": 10.6}, "optB88-vdW against rev-vdW-DF2": {"on_each_member's_sign": {"agree": 4, "disagree": 0}, "on_each_pair's_order": {"agree": 6, "disagree": 0}, "mean_difference": -0.307, "mean_absolute_difference_as_percent_of_the_mean_size": 12.4, "mean_absolute_difference_in_changes_between_members_as_percent_of_their_mean_size": 8.2}, "BEEF-vdW against rev-vdW-DF2": {"on_each_member's_sign": {"agree": 4, "disagree": 0}, "on_each_pair's_order": {"agree": 6, "disagree": 0}, "mean_difference": 0.473, "mean_absolute_difference_as_percent_of_the_mean_size": 19.0, "mean_absolute_difference_in_changes_between_members_as_percent_of_their_mean_size": 14.8}}}, {"quantity": "the change of work function, in eV", "methods_and_checks": ["Plane-wave PAW DFT in VASP 6.6.1, at 0 K with no vibrations. rev-vdW-DF2 relaxed the structures, and r²SCAN+rVV10, optB88-vdW and BEEF-vdW are single points on those. These calculations missed our marks against measured monolayers, as their changes of work function are off by 69 to 87%, mostly too negative, and their energies are unchecked. A second, harder search of 55 random layers found a packing over 0.1 eV lower for 3 of them, by up to 0.3 eV (16%). It moved their changes of work function, which depend strongly on the packing, by about 0.14 eV (12%) on average, and by up to 1.6 eV."], "members": [{"member": "R–COOH → RCOO* + ½ H₂", "rev-vdW-DF2": -0.5, "r²SCAN+rVV10": -0.32, "optB88-vdW": -0.44, "BEEF-vdW": -0.32}, {"member": "R–NH₂ → RNH₂*", "rev-vdW-DF2": -2.11, "r²SCAN+rVV10": -2.03, "optB88-vdW": -2.1, "BEEF-vdW": -2.08}, {"member": "R–PO(OH)₂ → RPO₃H* + ½ H₂", "rev-vdW-DF2": -0.41, "r²SCAN+rVV10": -0.2, "optB88-vdW": -0.36, "BEEF-vdW": -0.24}, {"member": "R–SH → RS* + ½ H₂", "rev-vdW-DF2": -0.06, "optB88-vdW": 0.0, "BEEF-vdW": 0.1}]}]}